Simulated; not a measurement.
{"formula": "Fr2LiAsS4", "space_group": "Cmc2_1", "property": "orbital make-up of the electronic states", "method": {"name": "r²SCAN+rVV10, with Löwdin's projections of the states", "program": "our DFT code", "known_error": "In our tests on 61 crystals, our DFT code and VASP agreed within 0.05 eV on a centre and 1 point on a share nine times in ten, but another choice of orbitals often changes a share by 10 to 60% of itself, and typically moves a centre by 0.1 eV, or by 0.3 for an early metal's d and 0.7 for a metal's p."}, "notes": ["Our DFT code projects the states on free atoms' orbitals, made orthogonal by Löwdin's method, and our own script averages over energy, so counts and shares are approximate.", "A shell's centre is the mean energy of the middle 80% of its filled states, over all its element's atoms, and its marks are the means around their 10% and 90% points. Its count includes its share of the bonds, so a formally empty shell has one too.", "Energies are from the valence-band top, and states are counted down to −17 eV. A shell may have gaps between its marks, so its centre is a mean and needn't be a level. Weight in a distant band can pull a mark far out, and the centre too.", "The shares of the highest filled and the lowest empty state are means over any states that are degenerate with them. Those within 0.3 eV can differ, since a flatter band nearby can outweigh that state.", "The rest of the states lies in shells that aren't named, such as most elements' outer s, or in no orbital, as between the atoms. Most metals' empty p shells aren't projected on, so their neighbours' counts and shares take in part of that weight.", "The values leave out spin–orbit coupling.", "The remaining notes are on the crystal's structure and ground state.", "Nearly all the compounds of Fr from which the hull is built are copies of like elements' compounds, so a missing competing phase is likelier than usual.", "The gap in r²SCAN+rVV10 is typically 20 to 30% too narrow, by our tests."], "values": {"filled_shells": {"As 4s": {"electrons_per_atom": 1.4, "centre_eV": -12.77, "lower_mark_eV": -15.0, "upper_mark_eV": -8.0}, "As 4p": {"electrons_per_atom": 2.7, "centre_eV": null, "lower_mark_eV": null, "upper_mark_eV": -3.9}, "S 3p": {"electrons_per_atom": 4.9, "centre_eV": -1.55, "lower_mark_eV": -4.8, "upper_mark_eV": -0.4}}, "shares_within_0.3_eV_of_the_valence_band_top_percent": {"S 3p": 98, "the rest": 2}, "shares_within_0.3_eV_of_the_conduction_band_bottom_percent": {"S 3p": 56, "As 4s": 25, "As 4p": 1, "the rest": 17}, "shares_of_the_highest_filled_state_percent": {"S 3p": 99, "the rest": 1}, "shares_of_the_lowest_empty_state_percent": {"S 3p": 51, "As 4s": 23, "As 4p": 2, "the rest": 24}}, "structure": {"cell": {"a": 7.149, "b": 13.835, "c": 9.873}, "sites": [["Fr", "4a", 0, 0.0648, 0], ["Fr", "4a", 0, 0.3802, 0.1373], ["Li", "4a", 0, 0.2169, 0.43], ["As", "4a", 0, 0.3196, 0.7009], ["S", "4a", 0, 0.1641, 0.6692], ["S", "4a", 0, 0.3825, 0.4985], ["S", "8b", 0.2474, 0.3694, 0.8063]], "relaxed_in": "r²SCAN+rVV10", "starting_structure": "a guess, made by putting other elements into another crystal's structure, with its cell estimated from like compounds, by learned potentials and a fit to DFT's volumes"}, "ground_state": {"method": "r²SCAN+rVV10", "program": "our DFT code", "energy_above_hull_meV_per_atom": 0, "magnetic_order": "none"}, "notes_on_the_results": {"notes": ["Part of As 4p lies far down, among the s bands, which pull its lower mark down to −12.1 eV, and can pull its centre too, which comes out at −6.53 eV, so neither is given as a value."]}, "run_times": {"this_property": ["Our DFT code, r²SCAN+rVV10 single point with density of states (16 atoms, 48 k-points, 486-point k-mesh for the density of states): 2.5 min on 16 vCPUs (Intel Xeon)."]}}